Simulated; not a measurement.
{"formula": "La2RuAl", "space_group": "P6_3cm", "property": "Bader charges", "method": {"name": "r²SCAN, with Bader's analysis of the density", "program": "our DFT code", "known_error": "In our tests on over 100 crystals, our DFT code's and VASP's mean charges of an element differed by 0.01 e in the median, and by about 0.3 e at most, in perchlorates, where our DFT code's match a calculation with all the electrons."}, "notes": ["Sites are numbered by element in the order of the structure's list, and are given only where an element's atoms differ by 0.05 e or more.", "A Bader charge is not an oxidation state: in a salt it's usually smaller, and in an alloy it also counts how the atoms share the space.", "Our own script averages the atoms' charges, and gives any maximum of the density on a bond between two like atoms of a non-metal or metalloid to those atoms.", "Electrons between the atoms, as in an electride, count as an atom's unless the density has a maximum there."], "values": {"mean_charges_e": {"La": 0.98, "Ru": -2.03, "Al": 0.06}, "charges_of_unlike_sites_e": {"Al1": -0.29, "Al2": 0.24}, "mean_basin_volumes_Å3": {"La": 24.5, "Ru": 28.6, "Al": 20.2}}, "structure": {"cell": {"a": 7.988, "c": 10.622}, "sites": [["La", "6c", 0.2628, 0, 0], ["La", "6c", 0.4113, 0, 0.2989], ["Ru", "6c", 0.3398, 0, 0.6499], ["Al", "2a", 0, 0, 0.2376], ["Al", "4b", "1/3", "2/3", 0.0889]], "relaxed_in": "r²SCAN", "starting_structure": "a guess, made by putting other elements into another crystal's structure, and relaxing or resizing it with learned potentials"}, "ground_state": {"method": "r²SCAN", "program": "our DFT code", "energy_above_hull_meV_per_atom": 30, "magnetic_order": "none"}, "run_times": {"this_property": ["Our DFT code, r²SCAN single point with Bader charges (24 atoms, 245 k-points): 47 s on 16 vCPUs (Intel Xeon)."]}}